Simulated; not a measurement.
{"series": "Paramagnetic pairs with Al on a site of Ti in anatase TiO₂, at the charge +1", "what_changes": "its partner (a small v is a vacancy)", "about": "These values are gathered from the members' own records, and the series may have further members that aren't given here. A pair of members is compared in the methods that have both. The methods disagree on it if two put it in opposite orders, each by more than any stated margin, and it's otherwise too close to tell if one is within that margin. Signs are counted likewise. A percentage is null where the mean size is within the margin. Agreement between methods doesn't show that they're right.", "quantities": [{"quantity": "the principal hyperfine coupling of ¹⁷O, for the shell and along the axis where it's largest in HSE06, in MHz", "methods_and_checks": ["These are calculated by DFT in VASP, in HSE06, a dielectric-dependent PBE0, r²SCAN and PBEsol, all at HSE06's static structure, with no spin–orbit coupling. Even in the hybrids, a small isotropic part can be off by tens of per cent or more for that reason, as each record's tests on radicals show. Each cell has one k-point. For the same spin density a coupling goes as 1/S. Against measured couplings, HSE06's median error in size was 7% for nuclei other than transition-metal guests' own, which passed our check, and 39% for those, which missed it: d³ and d⁵ ions were too small, and the d⁷ and d⁸ ions of Co, Ni and Cu too large."], "members": [{"member": "F_O, S = 1/2", "note": "perhaps not the lowest state", "HSE06": -312.0, "DD-PBE0": -295.0, "r²SCAN": -345.0, "PBEsol": -226.0}, {"member": "H_i, S = 1/2", "note": "perhaps not the lowest state", "HSE06": -312.0, "DD-PBE0": -294.0, "r²SCAN": -344.0, "PBEsol": -227.0}, {"member": "N_O, S = 1/2", "HSE06": -138.0, "DD-PBE0": -131.0, "r²SCAN": -147.0, "PBEsol": -115.0}], "agreement": {"margin": 1.0, "all methods": {"on_each_member's_sign": {"agree": 3, "disagree": 0}, "on_each_pair's_order": {"agree": 2, "disagree": 0, "too_close_to_tell": 1}}, "DD-PBE0 against HSE06": {"on_each_member's_sign": {"agree": 3, "disagree": 0}, "on_each_pair's_order": {"agree": 2, "disagree": 0, "too_close_to_tell": 1}, "mean_difference": 14.0, "mean_absolute_difference_as_percent_of_the_mean_size": 5.5, "mean_absolute_difference_in_changes_between_members_as_percent_of_their_mean_size": 6.3}, "r²SCAN against HSE06": {"on_each_member's_sign": {"agree": 3, "disagree": 0}, "on_each_pair's_order": {"agree": 2, "disagree": 0, "too_close_to_tell": 1}, "mean_difference": -24.7, "mean_absolute_difference_as_percent_of_the_mean_size": 9.7, "mean_absolute_difference_in_changes_between_members_as_percent_of_their_mean_size": 13.8}, "PBEsol against HSE06": {"on_each_member's_sign": {"agree": 3, "disagree": 0}, "on_each_pair's_order": {"agree": 2, "disagree": 0, "too_close_to_tell": 1}, "mean_difference": 64.7, "mean_absolute_difference_as_percent_of_the_mean_size": 25.5, "mean_absolute_difference_in_changes_between_members_as_percent_of_their_mean_size": 36.2}}}, {"quantity": "the principal hyperfine coupling of ⁴⁷Ti, for the shell and along the axis where it's largest in HSE06, in MHz", "methods_and_checks": ["These are calculated by DFT in VASP, in HSE06, a dielectric-dependent PBE0, r²SCAN and PBEsol, all at HSE06's static structure, with no spin–orbit coupling. Even in the hybrids, a small isotropic part can be off by tens of per cent or more for that reason, as each record's tests on radicals show. Each cell has one k-point. For the same spin density a coupling goes as 1/S. Against measured couplings, HSE06's median error in size was 7% for nuclei other than transition-metal guests' own, which passed our check, and 39% for those, which missed it: d³ and d⁵ ions were too small, and the d⁷ and d⁸ ions of Co, Ni and Cu too large."], "members": [{"member": "F_O, S = 1/2", "note": "perhaps not the lowest state", "HSE06": 3.61, "DD-PBE0": 3.31, "r²SCAN": 5.41, "PBEsol": 3.01}, {"member": "H_i, S = 1/2", "note": "perhaps not the lowest state", "HSE06": 3.48, "DD-PBE0": 3.18, "r²SCAN": 5.2, "PBEsol": 2.86}, {"member": "N_O, S = 1/2", "HSE06": 6.17, "DD-PBE0": 6.26, "r²SCAN": 7.34, "PBEsol": 7.0}], "agreement": {"margin": 1.0, "all methods": {"on_each_member's_sign": {"agree": 3, "disagree": 0}, "on_each_pair's_order": {"agree": 2, "disagree": 0, "too_close_to_tell": 1}}, "DD-PBE0 against HSE06": {"on_each_member's_sign": {"agree": 3, "disagree": 0}, "on_each_pair's_order": {"agree": 2, "disagree": 0, "too_close_to_tell": 1}, "mean_difference": -0.17, "mean_absolute_difference_as_percent_of_the_mean_size": 5.2, "mean_absolute_difference_in_changes_between_members_as_percent_of_their_mean_size": 14.5}, "r²SCAN against HSE06": {"on_each_member's_sign": {"agree": 3, "disagree": 0}, "on_each_pair's_order": {"agree": 2, "disagree": 0, "too_close_to_tell": 1}, "mean_difference": 1.56, "mean_absolute_difference_as_percent_of_the_mean_size": 35.4, "mean_absolute_difference_in_changes_between_members_as_percent_of_their_mean_size": 23.4}, "PBEsol against HSE06": {"on_each_member's_sign": {"agree": 3, "disagree": 0}, "on_each_pair's_order": {"agree": 2, "disagree": 0, "too_close_to_tell": 1}, "mean_difference": -0.13, "mean_absolute_difference_as_percent_of_the_mean_size": 15.5, "mean_absolute_difference_in_changes_between_members_as_percent_of_their_mean_size": 53.9}}}]}